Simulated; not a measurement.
{"formula": "Fr2AuSbCl6", "space_group": "Fm-3m", "property": "effective masses", "method": {"name": "r²SCAN+rVV10 without spin–orbit coupling or phonons, as the bare bands' conductivity masses, averaged over each edge's carriers at 300 K", "program": "The DFT code and BoltzTraP2 26.3.1"}, "notes": ["The distance to the next band is the least at one k-point, among the states within 0.1 eV of the edge.", "Spin–orbit coupling on its heavy atoms can change the masses markedly.", "The remaining notes are on the crystal's structure and ground state.", "Nearly all the compounds of Fr from which the hull is built are copies of like elements' compounds, so a missing competing phase is likelier than usual."], "caution": "Some of these results are doubtful; see the notes after them.", "structure": {"cell": {"a": 10.647}, "sites": [["Fr", "8c", 0.25, 0.25, 0.25], ["Au", "4a", 0, 0, 0], ["Sb", "4b", 0.5, 0.5, 0.5], ["Cl", "24e", 0.251, 0, 0]], "relaxed_in": "r²SCAN+rVV10", "starting_structure": "a guess, made by putting other elements into a known structure and scaling its cell"}, "values": {"electron_mass_mₑ": 0.28, "electron_density_of_states_mass_mₑ": 0.7, "effective_density_of_conduction_states_at_300_K_per_cm3": 1.5e+19, "conduction_bottom_at": "L", "distance_to_the_next_conduction_band_eV": 2.73, "hole_mass_mₑ": 0.32, "hole_density_of_states_mass_mₑ": 0.95, "effective_density_of_valence_states_at_300_K_per_cm3": 2.3e+19, "valence_top_at": "X", "distance_to_the_next_valence_band_eV": 0.98}, "ground_state": {"method": "r²SCAN+rVV10", "program": "dft", "energy_above_hull_meV_per_atom": 86, "magnetic_order": "none"}, "notes_on_the_results": {"notes": ["The gap of these bands, 0.37 eV, is well under HSE06's with spin–orbit coupling, 0.84, so a light band's mass is probably too light.", "The remaining notes are on the crystal's structure and ground state.", "In r²SCAN+rVV10, a gap as narrow as this crystal's is often half the real one, or less."], "on_the_method": {"known_error": "These bands' gap is far from HSE06's, which our tests don't cover, and a light band's mass can then be off by a factor of two or more."}}, "run_times": {"this_property": ["r²SCAN+rVV10 single point with band energies (10 atoms, 4×4×4 k-mesh, bands at 16 k-points): 22 s on 4 vCPUs (Intel Xeon).", "r²SCAN+rVV10 single point with band energies, 5 runs (10 atoms, 4×4×4 k-mesh): from 17 s (bands at 77 k-points) to 55 s (bands at 320 k-points) on 16 vCPUs (Intel Xeon), summing to 2.9 min.", "BoltzTraP2, band interpolation and Boltzmann transport (10 atoms, 2 bands, 454 irreducible k-points): 14 s on 4 vCPUs (AMD EPYC).", "Together these used 49 vCPU-minutes."]}}